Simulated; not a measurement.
{"subject": "a clean grain boundary", "material": "Si (diamond)", "boundary": "Σ41 (443)[1-10] symmetric tilt boundary", "method": "Plane-wave PAW DFT in our DFT code, at 0 K, without vibrations or spin–orbit coupling. The cell is a periodic bicrystal of 188 atoms, with two equivalent boundaries about 20 Å apart. r²SCAN relaxed its atoms (to 0.01 eV/Å, from a shaken start in place of the program's test for saddles) and its third vector, with the other two held at r²SCAN's bulk lattice. The boundary's energy is the bicrystal's excess over the perfect crystal, on the same k-points in the plane. The work of separation is the energy to part one boundary into two faces in the same repeat, so it has no plastic work and no larger reconstruction. The faces are as the cut leaves them, and may keep part of the boundary. r²SCAN relaxed the faces on a coarser mesh, and their energy is on the bicrystal's. The values in HSE06 and PBEsol are single points on r²SCAN's structures, scaled evenly to each method's own bulk volume. The bicrystal's mesh has 6 k-points (5 in HSE06), a Gaussian smearing of 0.01 eV is extrapolated to none, and the smooth cutoff's middle is 450 eV in r²SCAN, 300 eV in HSE06 and 450 eV in PBEsol. The search for lower electronic states was on for these energies.", "search": "Potentials only proposed the structures. 3,277 trials, many with annealing, varied the grains' slide and the boundary's number of atoms, in one coincidence cell alone. Most ran on Tersoff's and Kumagai's potentials for silicon, scaled to this lattice, and the learned potential PET-MAD ranked the best. The first two searches, which were independent, ended on the same energy. r²SCAN relaxed 3 candidates, and this is the lowest that ended soundly, or the simplest within 0.003 J/m² plus 0.7% of it. The cut is the weakest that the potential found among 103 flat and wavy ones, with the two weakest compared in r²SCAN.", "lab_check": "Our energies of semiconductors' boundaries have no lab check, as we found no usable measurement in Si or Ge.", "our_tests": "These are of samples from all our crystals. Of 62 boundaries searched again, about three times as long and from other seeds, 4 fell by 3 to 5% in energy and no other by over 1%. In 30, grains 1.7 times as thick changed the energy by 1.3% on average (at most 6.5%), and the excess volume by 0.03 Å (10% of its mean). Relaxing 13 again, with no symmetry and the program's own tolerances and test for saddles, left 12 within 0.5%, while one grain of the other transformed. On six, VASP's r²SCAN was within 3% of our DFT code's in the work of separation, and in the energy within 4%, or 0.003 J/m² for a twin of 0.02.", "doubts": ["Its work of separation is an upper bound, as a larger repeat or a further search may find a weaker cut.", "Some of these results are doubtful; see the notes after them."], "geometry": {"relation": "The upper grain is the lower one turned by 180° about the boundary's normal.", "disorientation_deg": 55.9, "lower_grain's_directions": {"x": "[1-10]", "y": "[33-8]"}, "r²SCAN_lattice_constants_A": [5.444, 5.444, 5.444], "in_series": ["symmetric tilt about [1-10], at 124.1° (the tilt angle, which is 0° on (001))"]}, "boundary_energy_J_m2": {"r²SCAN": 0.48, "HSE06": 0.47, "PBEsol": 0.408}, "work_of_separation_J_m2": {"r²SCAN": 2.8, "HSE06": 2.85, "PBEsol": 2.8}, "agreement": "The methods agree on the sign of the boundary's energy, and span 15% of r²SCAN's value. The methods agree on the sign of the work of separation, and span 2% of r²SCAN's value.", "r²SCAN_plain_faces": {"about": "r²SCAN relaxed the perfect crystal's slab, 14 Å thick or more and in its smallest repeat, at the flat cut on this plane that the potential found weakest. Where the grains' planes differ, it's the mean of their two slabs. The work to those faces is the work of that cleaving less the boundary's energy.", "work_of_cleaving_the_perfect_crystal_J_m2": 3.22, "work_of_separation_to_those_faces_J_m2": 2.74}, "r²SCAN_form": {"about": "A bond joins atoms within 2.95 Å. An atom is disturbed if its nearest shells, of twelve or more atoms, lie, as a root mean square, over a tenth of the shortest bond from their places in either grain. A hole's radius is the distance from its middle to the nearest nucleus. Counts are for one boundary.", "excess_volume_A3_per_A2": 0.16, "repeat_in_coincidence_cells": 1, "repeat's_area_A2": 94.9, "the_boundary's_plane_is": "no mirror or glide plane", "disturbed_atoms_per_nm2": 39.0, "net_bonds_missing_per_nm2": 0.0, "bonds_cut_in_separation_per_nm2": 8.4, "shortest_distances_A": {"bicrystal": {"Si–Si": 2.28}, "bulk": {"Si–Si": 2.36}}, "roomiest_hole's_radius_A": {"bicrystal": 2.73, "bulk": 2.36}}, "r²SCAN_sites": {"about": "The 12 most disturbed of the boundary's unlike sites, and then the bulk's.", "columns": ["element", "height_over_the_boundary_A", "in_each_repeat", "bonds", "shortest_bond_A", "mean_bond_A", "voronoi_volume_A3"], "rows": [["Si", 1.08, 1, 4, 2.34, 2.36, 21.2], ["Si", -0.67, 1, 4, 2.38, 2.4, 21.8], ["Si", -0.61, 1, 4, 2.34, 2.36, 20.7], ["Si", -0.27, 1, 4, 2.31, 2.35, 19.9], ["Si", 0.59, 1, 4, 2.34, 2.36, 20.7], ["Si", 0.12, 1, 4, 2.35, 2.36, 20.8], ["Si", 1.0, 1, 4, 2.31, 2.34, 20.4], ["Si", 1.01, 1, 4, 2.36, 2.39, 21.9], ["Si", -0.82, 1, 4, 2.3, 2.33, 19.4], ["Si", -1.86, 1, 4, 2.35, 2.35, 20.6], ["Si", 1.48, 1, 4, 2.3, 2.32, 19.2], ["Si", -2.56, 1, 4, 2.33, 2.34, 20.2], ["Si", "bulk", null, 4, 2.36, 2.36, 20.2]]}, "band_edges_eV": {"about": "The bicrystal's levels are of its sampled k-points alone, which can miss their extremes by tenths of an eV, and a level within about 0.05 eV of an edge can't be told from it. The grains' edges are the perfect crystal's, aligned by the potentials at the atoms in their middles, and where the grains differ, the edge nearer to midgap is taken, and their offset alone narrows the cell's gap. A level beyond its edge, or a gap wider than the crystal's, comes from that sampling or the thin grains, and means only that no level was found in the gap there.", "r²SCAN": {"gap": 0.81, "the_perfect_crystal's_gap": 0.8, "highest_filled_level_over_the_valence_edge": -0.05, "lowest_empty_level_over_the_conduction_edge": -0.03}, "HSE06": {"gap": 1.19, "the_perfect_crystal's_gap": 1.14, "highest_filled_level_over_the_valence_edge": -0.06, "lowest_empty_level_over_the_conduction_edge": 0.0}, "PBEsol": {"gap": 0.52, "the_perfect_crystal's_gap": 0.5, "highest_filled_level_over_the_valence_edge": -0.04, "lowest_empty_level_over_the_conduction_edge": -0.02}}, "r²SCAN_other_forms": [{"repeat_in_coincidence_cells": 1, "boundary_energy_J_m2": 0.53, "excess_volume_A3_per_A2": 0.17}, {"repeat_in_coincidence_cells": 1, "boundary_energy_J_m2": 0.546, "excess_volume_A3_per_A2": 0.03}], "r²SCAN_structure": {"about": "The relaxed bicrystal, in Cartesian Å. One boundary lies at z = 20.14, and the other at about 0.", "cell": [[3.85, 0.0, 0.0], [0.0, 24.65, 0.0], [0.0, 0.0, 40.273]], "atoms": ["Si 0.96 16.29 0.12", "Si 0.96 2.26 0.59", "Si 2.89 19.56 1.00", "Si 2.89 0.97 1.01", "Si 0.96 20.92 1.08", "Si 0.96 8.53 1.46", "Si 2.89 5.25 1.48", "Si 2.89 11.91 1.51", "Si 0.96 4.08 2.05", "Si 2.89 7.43 2.24", "Si 0.96 15.32 2.26", "Si 0.96 10.74 2.30", "Si 2.89 14.03 2.71", "Si 2.89 18.56 3.09", "Si 0.96 21.66 3.36", "Si 2.89 0.45 3.42", "Si 0.96 17.31 3.55", "Si 0.96 23.89 4.12", "Si 2.89 20.60 4.20", "Si 0.96 3.70 4.30", "Si 2.89 7.09 4.54", "Si 0.96 10.43 4.70", "Si 2.89 2.45 4.75", "Si 2.89 13.71 5.13", "Si 0.96 5.88 5.18", "Si 2.89 9.25 5.45", "Si 0.96 12.52 5.81", "Si 0.96 16.98 5.87", "Si 2.89 15.74 6.40", "Si 2.89 20.28 6.47", "Si 0.96 23.60 6.54", "Si 0.96 19.05 7.01", "Si 2.89 2.19 7.07", "Si 2.89 22.45 7.30", "Si 0.96 5.59 7.49", "Si 0.96 1.01 7.70", "Si 2.89 8.94 7.81", "Si 2.89 4.35 8.06", "Si 0.96 12.23 8.18", "Si 0.96 7.73 8.47", "Si 2.89 15.46 8.76", "Si 2.89 11.05 8.85", "Si 0.96 18.75 9.33", "Si 0.96 14.26 9.39", "Si 2.89 22.12 9.64", "Si 2.89 17.53 9.92", "Si 0.96 0.74 10.04", "Si 0.96 20.91 10.30", "Si 2.89 4.06 10.38", "Si 2.89 24.21 10.70", "Si 0.96 7.42 10.81", "Si 0.96 2.87 11.04", "Si 2.89 10.75 11.19", "Si 2.89 6.18 11.41", "Si 0.96 13.96 11.74", "Si 0.96 9.56 11.82", "Si 2.89 17.24 12.26", "Si 2.89 12.77 12.40", "Si 0.96 20.62 12.65", "Si 0.96 16.02 12.88", "Si 2.89 23.91 13.01", "Si 2.89 19.39 13.26", "Si 0.96 2.59 13.37", "Si 0.96 22.75 13.70", "Si 2.89 5.87 13.74", "Si 2.89 1.38 13.99", "Si 0.96 9.26 14.15", "Si 0.96 4.68 14.44", "Si 2.89 8.03 14.64", "Si 2.89 12.45 14.77", "Si 0.96 15.69 15.23", "Si 0.96 11.26 15.44", "Si 2.89 19.10 15.60", "Si 2.89 14.49 15.95", "Si 0.96 22.50 16.05", "Si 0.96 17.84 16.18", "Si 2.89 1.10 16.30", "Si 2.89 21.28 16.59", "Si 0.96 4.37 16.81", "Si 2.89 7.72 16.91", "Si 0.96 24.65 17.12", "Si 2.89 3.16 17.41", "Si 0.96 6.58 17.58", "Si 0.96 10.91 17.83", "Si 2.89 9.63 18.27", "Si 2.89 14.12 18.34", "Si 0.96 17.45 18.48", "Si 2.89 20.88 18.87", "Si 0.96 12.92 19.12", "Si 2.89 16.30 19.22", "Si 0.96 19.61 19.32", "Si 0.96 0.73 19.46", "Si 2.89 2.12 19.53", "Si 0.96 7.02 19.87", "Si 2.89 8.36 20.26", "Si 2.89 22.39 20.72", "Si 0.96 5.09 21.13", "Si 0.96 23.68 21.15", "Si 2.89 3.73 21.22", "Si 2.89 16.12 21.59", "Si 0.96 19.40 21.61", "Si 0.96 12.74 21.64", "Si 2.89 20.57 22.19", "Si 0.96 17.22 22.37", "Si 2.89 9.33 22.40", "Si 2.89 13.91 22.43", "Si 0.96 10.62 22.85", "Si 0.96 6.09 23.23", "Si 2.89 2.99 23.50", "Si 0.96 24.20 23.55", "Si 2.89 7.34 23.69", "Si 2.89 0.76 24.26", "Si 0.96 4.05 24.33", "Si 2.89 20.95 24.43", "Si 0.96 17.56 24.68", "Si 2.89 14.22 24.84", "Si 0.96 22.20 24.88", "Si 0.96 10.94 25.26", "Si 2.89 18.77 25.32", "Si 0.96 15.40 25.59", "Si 2.89 12.13 25.94", "Si 2.89 7.67 26.01", "Si 0.96 8.91 26.54", "Si 0.96 4.37 26.60", "Si 2.89 1.05 26.67", "Si 2.89 5.60 27.15", "Si 0.96 22.46 27.21", "Si 0.96 2.20 27.44", "Si 2.89 19.06 27.62", "Si 2.89 23.64 27.84", "Si 0.96 15.71 27.94", "Si 0.96 20.30 28.19", "Si 2.89 12.42 28.32", "Si 2.89 16.92 28.61", "Si 0.96 9.19 28.90", "Si 0.96 13.60 28.99", "Si 2.89 5.90 29.47", "Si 2.89 10.39 29.52", "Si 0.96 2.53 29.78", "Si 0.96 7.12 30.05", "Si 2.89 23.91 30.17", "Si 2.89 3.74 30.43", "Si 0.96 20.59 30.52", "Si 0.96 0.44 30.83", "Si 2.89 17.23 30.95", "Si 2.89 21.78 31.17", "Si 0.96 13.90 31.33", "Si 0.96 18.47 31.55", "Si 2.89 10.69 31.88", "Si 2.89 15.09 31.96", "Si 0.96 7.41 32.40", "Si 0.96 11.88 32.54", "Si 2.89 4.03 32.78", "Si 2.89 8.63 33.02", "Si 0.96 0.74 33.15", "Si 0.96 5.26 33.39", "Si 2.89 22.06 33.51", "Si 2.89 1.90 33.84", "Si 0.96 18.78 33.88", "Si 0.96 23.27 34.13", "Si 2.89 15.39 34.28", "Si 2.89 19.97 34.58", "Si 0.96 16.62 34.78", "Si 0.96 12.20 34.91", "Si 2.89 8.96 35.37", "Si 2.89 13.39 35.57", "Si 0.96 5.55 35.73", "Si 0.96 10.16 36.08", "Si 2.89 2.14 36.19", "Si 2.89 6.81 36.31", "Si 0.96 23.55 36.44", "Si 0.96 3.37 36.73", "Si 2.89 20.28 36.94", "Si 0.96 16.93 37.05", "Si 2.89 0.00 37.25", "Si 0.96 21.49 37.55", "Si 2.89 18.07 37.72", "Si 2.89 13.74 37.97", "Si 0.96 15.01 38.41", "Si 0.96 10.53 38.48", "Si 2.89 7.20 38.61", "Si 0.96 3.77 39.01", "Si 2.89 11.72 39.25", "Si 0.96 8.35 39.36", "Si 2.89 5.04 39.45", "Si 2.89 23.92 39.60", "Si 0.96 22.53 39.66", "Si 2.89 17.63 40.00"]}, "notes_on_the_results": {"doubts": ["The boundaries' dipoles leave a field in the grains, of about 0.1 V across one, which shifts this cell's levels.", "In r²SCAN, HSE06 and PBEsol the cleaved cell is spin-polarised."]}, "run_times": ["search for the boundary's low forms, on Tersoff's potential for silicon (in LAMMPS) and the learned potential PET-MAD: 1,894 s on 16 vCPUs (AMD EPYC).", "search for the boundary's low forms, on Kumagai's potential for silicon (in LAMMPS) and the learned potential PET-MAD: 1,892 s on 16 vCPUs (AMD EPYC).", "r²SCAN relaxation of the bulk, in our DFT code (2 atoms): 4 s on 16 vCPUs (AMD EPYC).", "r²SCAN relaxation of one form of the boundary, with single points of it and of the perfect crystal, in our DFT code, 3 runs (184 to 192 atoms): 218 to 392 s each on 16 vCPUs (AMD EPYC, Intel Xeon).", "r²SCAN single points of the bicrystal and the perfect crystal, in our DFT code, 3 runs (184 to 192 atoms): 114 to 309 s each on 32 vCPUs (AMD EPYC, AMD EPYC 9755, Intel Xeon).", "search for the weakest cut, on the learned potential PET-MAD (188 atoms): 145 s on 16 vCPUs (Intel Xeon).", "r²SCAN relaxation and single point of the cleaved cell, in our DFT code, 2 runs (188 atoms): 4,981 to 5,258 s each on 32 vCPUs (AMD EPYC 9755).", "HSE06 relaxation of the bulk, in our DFT code (2 atoms): 17 s on 16 vCPUs (AMD EPYC).", "HSE06 single points of the bicrystal and the perfect crystal, in our DFT code (188 atoms): 50 s on one H100.", "HSE06 single point of the cleaved cell, in our DFT code (188 atoms): 121 s on one H100.", "PBEsol relaxation of the bulk, in our DFT code (2 atoms): 4 s on 16 vCPUs (AMD EPYC).", "PBEsol single points of the bicrystal and the perfect crystal, in our DFT code (188 atoms): 655 s on 16 vCPUs (Intel Xeon).", "PBEsol single point of the cleaved cell, in our DFT code (188 atoms): 644 s on 32 vCPUs (AMD EPYC).", "search for the perfect crystal's weakest flat cut, on the learned potential PET-MAD (66 atoms): 43 s on 8 vCPUs (AMD EPYC).", "r²SCAN relaxation and single point of the cleaved cell, in our DFT code (66 atoms): 477 s on 16 vCPUs (Intel Xeon)."]}